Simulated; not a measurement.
{"formula": "Bi2ZnO4", "space_group": "P4_2/mbc", "property": "Bader charges", "method": {"name": "r²SCAN, with Bader's analysis of the density", "program": "our DFT code", "known_error": "In our tests on over 100 crystals, our DFT code's and VASP's mean charges of an element differed by 0.01 e in the median, and by about 0.3 e at most, in perchlorates, where our DFT code's match a calculation with all the electrons."}, "notes": ["A Bader charge is not an oxidation state: in a salt it's usually smaller, and in an alloy it also counts how the atoms share the space.", "Our own script averages the atoms' charges, and gives any maximum of the density on a bond between two like atoms of a non-metal or metalloid to those atoms.", "The values leave out spin–orbit coupling."], "structure": {"cell": {"a": 8.539, "c": 6.209}, "sites": [["Bi", "8h", 0.1602, 0.1709, 0], ["Zn", "4d", 0, 0.5, 0.25], ["O", "8g", 0.1748, 0.6748, 0.25], ["O", "8h", 0.1443, 0.4125, 0]], "relaxed_in": "r²SCAN", "starting_structure": "a guess, made by putting other elements into another crystal's structure, and relaxing or resizing it with learned potentials"}, "values": {"mean_charges_e": {"Bi": 1.78, "Zn": 1.38, "O": -1.23}, "mean_basin_volumes_Å3": {"Bi": 24.3, "Zn": 8.9, "O": 13.9}}, "ground_state": {"method": "r²SCAN", "program": "our DFT code", "energy_above_hull_meV_per_atom": 49, "magnetic_order": "none"}, "notes_on_the_results": {"notes": ["The remaining notes are on the crystal's structure and ground state.", "Without spin–orbit coupling, a wide gap in r²SCAN of an oxide of Bi is typically within about 10% of the measured edge of absorption."]}, "run_times": {"this_property": ["Our DFT code, r²SCAN single point with Bader charges (28 atoms, 90 k-points): 38 s on 4 vCPUs (AMD EPYC)."]}}